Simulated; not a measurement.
{"material": "I4/mcm BaTe₂(112) on Cmc2₁ Sr₂Nb₂O₇(010)", "family": "junctions of semiconductors and insulators", "design": {"substrate": "Sr2Nb2O7", "film": "BaTe2", "fit": 1}, "method": "One abrupt interface between two stoichiometric slabs in vacuum, at 0 K, with the film strained to the substrate. Indices are on the axes of each space group's standard setting. Each crystal was relaxed beforehand in r²SCAN+rVV10 in VASP. The learned potential PET-MAD ranked its faces and endings, and with D3 chose the arrangement, and but for magnetic metals and some other magnets set the film's thinning and inner displacements and each slab's far face, which DFT holds as they are. r²SCAN+rVV10 in our DFT code (PAW, 480 eV, dipole correction) relaxed up to 6 Å on each side of the interface, and the same atoms of each slab alone, for up to three pairs of endings. The values are those of the pair with the highest work of separation less the cost of its two cuts, which is the potential's less what the bare slabs gain in DFT. Band edges are those of the unstrained bulk crystals in HSE06, plus any spin–orbit shift from r²SCAN in VASP, lined up by the atoms' potentials in each slab's middle, and followed to the interface along any field there.", "check_against_measurements": {"summary": "The valence offsets were compared with published measurements on 103 pairs, whatever face was measured, and the conduction offsets on 40, many of them derived from measured gaps. They were 0.91 and 0.93 eV off (root mean square). Half of the valence offsets were within 0.38 eV, but 19 missed by over 1 eV, and the worst by 3.9 eV. Sorted afterwards, those with a face that is said to be made neutral by a partly filled plane, or with a warning of a field, did no better than predicting no change, and those with a gap of over 6 eV were about 1.2 eV off. The work and the dipole are unchecked. About a fifth of the library was added after this comparison: most of its magnets, ordered alloys and semimetals, every crystal of over 24 atoms, and those with Pr, Nd or a noble gas.", "properties": {"valence offset": {"bar": "missed, with a mean error in a change of 0.92 eV, against a bar of 0.35 and 1.76 for predicting no change", "least_change_taken_as_resolved": "0.95 eV"}, "conduction offset": {"bar": "missed, with a mean error in a change of 0.70 eV, against a bar of 0.35 and 1.42 for predicting no change", "least_change_taken_as_resolved": "0.95 eV"}}}, "known_limit": "Our DFT code often warns that a k-mesh, which is shifted off Γ, lacks the crystal's symmetry. For 107 bulk crystals with that warning, the HSE06 gaps were within 0.1 eV of VASP's. Its effect on the slabs is untested.", "warnings": ["Nothing tests how far the two crystals would react in time, or whether this interface could be grown. Other faces, endings or oxygen contents can give very different values."], "caution": "Some of these results are doubtful; see the notes after them.", "substrate": {"formula": "Sr2Nb2O7", "space_group": "Cmc2_1", "lattice_lengths_A": [3.961, 26.652, 5.713], "face": "(010)", "cells_in_the_ending": 1, "outer_planes_before_relaxing": "SrO, O at 0.4 Å, Nb at 1.4 Å, O at 1.7 Å", "on_the_relaxed_bare_face": "each element's outermost atom lies at a depth of 0.0 Å for O, 0.7 Å for Sr and 1.3 Å for Nb", "hse06_gap_eV": 4.05, "r2scan_rvv10_gap_without_spin_orbit_coupling_eV": 3.18, "spin_orbit_coupling_included": true, "bare_ionisation_energy_eV": 7.7, "bare_electron_affinity_eV": 3.64}, "film": {"formula": "BaTe2", "space_group": "I4/mcm", "lattice_lengths_A": [7.206, 7.206, 8.941], "face": "(112)", "cells_in_the_ending": 1, "outer_planes_before_relaxing": "Te, Ba₂Te₂ at 0.9 Å, Te at 1.8 Å", "on_the_relaxed_bare_face": "each element's outermost atom lies at a depth of 0.0 Å for Te and 1.0 Å for Ba", "note": "The lattice lengths are the unstrained crystal's, and the bare levels the strained film's.", "hse06_gap_eV": 1.08, "r2scan_rvv10_gap_without_spin_orbit_coupling_eV": 0.75, "spin_orbit_coupling_included": true, "bare_ionisation_energy_eV": 3.92, "bare_electron_affinity_eV": 2.84}, "fit": "1 cell of BaTe₂(112) on 3 of Sr₂Nb₂O₇(010), with [11-1] along [10-1], in 67.9 Å² and 174 atoms; the film is strained by +2.7% and −4.3% in the plane and +0.4% along its normal", "values": {"valence_offset_eV": 4.0, "conduction_offset_eV": 1.03, "work_of_separation_J_per_m2": 0.57, "shortest_distance_across_A": 2.71, "interface_dipole_eV": 0.22, "alignment": "staggered (type II), with the lower conduction edge in Sr₂Nb₂O₇ and the higher valence edge in BaTe₂"}, "standard_errors": {"valence_offset_eV": 0.2, "conduction_offset_eV": 0.2, "interface_dipole_eV": 0.2}, "definitions": {"valence_offset_eV": "The film's valence edge less the substrate's.", "conduction_offset_eV": "The film's conduction edge less the substrate's.", "work_of_separation_J_per_m2": "The energy to part the interface into two relaxed slabs, with the film still strained.", "shortest_distance_across_A": "The shortest distance between an atom of the substrate and one of the film.", "interface_dipole_eV": "How far joining raises the film's levels against the substrate's, from where a common vacuum level puts them.", "standard_errors": "Rough allowances for tied endings, a field in a slab, charge in r²SCAN's bands or a semimetal's gap on the k-mesh. They aren't statistical, and leave out the method's own error."}, "search": ["the learned potential PET-MAD, with D3's dispersion, relaxed 32 placings, and has a work of separation of 0.61 J/m² for this one", "Sr₂Nb₂O₇ ends, before relaxing and in one cell of its face, in SrO, O at 0.4 Å, Nb at 1.4 Å, O at 1.7 Å", "BaTe₂ ends, before relaxing and in one cell of its face, in Te, Ba₂Te₂ at 0.9 Å, Te at 1.8 Å"], "other_endings": [], "bonding": "shortest distance across 2.71 Å (Ba–O, the film's atom first); contacts within 1.17 times their covalent radii and 0.7 Å of both atoms' shortest: Ba–O 4.4 per nm² at 2.71–2.98 Å, Te–Sr 4.4 per nm² at 3.34–3.84 Å", "structure": {"cell_A": [[3.961, 5.713, 0.0], [-7.922, 5.713, 0.0], [0.0, 0.0, 64.0]], "symbols": "O Sr O Nb O O O Nb Sr O O O O Sr Nb O O O Nb O Sr O O Sr O Nb O O O Nb Sr O O O O Sr Nb O O O Nb O Sr O O Sr O Nb O O O Nb Sr O O O O Sr Nb O O O Nb O Sr O O Sr O Nb O O O Nb Sr O O O O Sr Nb O O O Nb O Sr O O Sr O Nb O O O Nb Sr O O O O Sr Nb O O O Nb O Sr O O Sr O Nb O O O Nb Sr O O O O Sr Nb O O O Nb O Sr O Te Ba Ba Te Te Te Te Ba Ba Te Te Te Te Ba Ba Te Te Te Te Ba Ba Te Te Te Te Ba Ba Te Te Te Te Ba Ba Te Te Te Te Ba Ba Te Te Te", "substrate_atoms": 132, "positions_from_the_learned_potential_A": [[-3.96, 6.76, 7.72], [-1.98, 8.12, 8.41], [-3.96, 9.6, 8.1], [-3.96, 11.17, 8.99], [-1.98, 5.67, 9.37], [-3.96, 7.46, 10.4], [-3.96, 10.32, 10.95], [-3.95, 8.59, 11.86], [-1.98, 5.73, 12.01], [-1.98, 8.71, 12.09], [-3.96, 7.14, 13.2], [-3.96, 9.99, 13.61], [-1.98, 5.86, 14.71], [-1.98, 8.59, 14.78], [-3.96, 5.72, 14.96], [-3.96, 7.45, 15.88], [-3.96, 10.27, 16.38], [-1.98, 8.6, 17.43], [-3.96, 8.4, 17.74], [-3.96, 6.89, 18.75], [-5.94, 5.35, 18.9], [-3.96, 3.9, 19.15], [-1.98, 6.76, 20.99], [-3.96, 8.21, 21.24], [-1.98, 9.75, 21.39], [-5.94, 5.55, 22.4], [-3.96, 5.74, 22.71], [-1.98, 7.41, 23.76], [-5.94, 4.6, 24.26], [-1.98, 8.58, 25.18], [-0.0, 5.73, 25.36], [-3.96, 8.71, 25.43], [-1.98, 7.14, 26.52], [-1.98, 9.99, 26.94], [0.0, 5.85, 28.07], [-3.97, 8.6, 28.09], [-1.97, 5.75, 28.25], [-1.99, 7.51, 29.14], [-5.92, 4.61, 29.72], [0.04, 8.54, 30.7], [-1.95, 8.37, 31.07], [-1.95, 6.77, 31.87], [-3.96, 10.94, 31.98], [-1.87, 9.65, 32.37], [0.0, 1.04, 7.72], [-5.94, 8.12, 8.41], [0.0, 3.89, 8.1], [0.0, 5.46, 8.99], [-5.94, 5.67, 9.37], [0.0, 1.75, 10.4], [0.0, 4.61, 10.95], [0.01, 2.88, 11.86], [-5.94, 5.73, 12.01], [1.98, 2.99, 12.09], [0.0, 1.42, 13.2], [0.0, 4.28, 13.61], [-5.94, 5.86, 14.71], [1.98, 2.87, 14.78], [0.0, 0.01, 14.96], [0.0, 1.74, 15.88], [0.0, 4.56, 16.38], [1.98, 2.88, 17.43], [0.0, 2.69, 17.74], [0.0, 1.18, 18.75], [1.98, 5.35, 18.9], [-3.96, 9.61, 19.15], [-5.94, 6.76, 20.99], [0.0, 2.5, 21.24], [1.98, 4.04, 21.39], [1.98, 5.55, 22.4], [0.0, 0.03, 22.71], [-5.94, 7.41, 23.76], [1.98, 4.6, 24.26], [1.98, 2.86, 25.18], [-3.96, 5.73, 25.36], [0.0, 3.0, 25.43], [-5.94, 7.14, 26.52], [1.98, 4.28, 26.94], [-3.97, 5.86, 28.06], [0.0, 2.88, 28.08], [-5.94, 5.72, 28.25], [-5.95, 7.47, 29.21], [2.0, 4.61, 29.74], [-3.98, 8.55, 30.81], [-5.95, 8.35, 31.08], [-5.98, 6.85, 32.13], [0.02, 5.35, 31.72], [1.9, 3.85, 32.48], [0.0, 6.76, 7.72], [-1.98, 2.41, 8.41], [-3.96, 3.89, 8.1], [-3.96, 5.46, 8.99], [1.98, 5.67, 9.37], [0.0, 7.46, 10.4], [-3.96, 4.61, 10.95], [-3.95, 2.88, 11.86], [1.99, 5.73, 12.01], [-1.98, 2.99, 12.09], [0.0, 7.14, 13.2], [-3.96, 4.28, 13.61], [1.98, 5.86, 14.71], [-1.98, 2.87, 14.78], [0.0, 5.72, 14.96], [0.0, 7.45, 15.88], [-3.96, 4.56, 16.38], [-1.98, 2.88, 17.43], [0.0, 8.4, 17.74], [0.0, 6.89, 18.75], [-1.98, 5.35, 18.9], [-0.0, 3.9, 19.15], [1.98, 6.76, 20.99], [0.0, 8.21, 21.24], [-1.98, 4.04, 21.39], [-1.98, 5.55, 22.4], [0.0, 5.74, 22.71], [-1.98, 1.7, 23.76], [-1.98, 4.6, 24.26], [-1.98, 2.86, 25.18], [-0.0, 0.02, 25.36], [-3.96, 3.0, 25.43], [1.98, 7.14, 26.52], [-1.98, 4.28, 26.94], [0.0, 0.13, 28.04], [-3.94, 2.88, 28.08], [1.99, 5.73, 28.27], [-1.96, 1.77, 29.17], [-2.0, 4.64, 29.74], [-0.01, 2.92, 30.73], [-1.96, 2.65, 31.09], [2.05, 6.79, 31.93], [-3.96, 5.37, 31.53], [-2.04, 3.9, 32.49], [-4.32, 5.97, 56.28], [-3.64, 11.04, 55.23], [-3.49, 2.76, 55.26], [1.42, 3.0, 55.51], [-0.59, 4.94, 55.27], [-2.95, 7.62, 54.49], [1.8, 6.33, 52.93], [-1.47, 5.69, 51.93], [-5.43, 8.6, 52.04], [-4.37, 3.45, 52.0], [-6.55, 5.17, 51.94], [-0.86, 2.28, 51.06], [-3.83, 6.65, 49.51], [-7.17, 6.07, 48.59], [-3.21, 3.23, 48.62], [1.88, 3.84, 48.61], [-0.37, 5.45, 48.59], [-2.58, 8.36, 47.69], [-1.59, 1.31, 46.14], [-0.97, 6.44, 45.22], [-4.93, 9.32, 45.24], [-3.8, 4.22, 45.24], [-6.05, 5.82, 45.22], [-0.34, 3.02, 44.32], [-3.32, 7.4, 42.76], [-6.65, 6.81, 41.84], [-2.69, 3.98, 41.87], [2.4, 4.59, 41.87], [0.15, 6.19, 41.84], [-2.07, 9.11, 40.94], [-1.08, 2.06, 39.39], [-0.63, 7.13, 38.37], [-4.4, 10.14, 38.48], [-3.35, 4.94, 38.61], [-5.5, 6.7, 38.4], [0.09, 3.8, 37.54], [-2.84, 7.16, 35.03], [-6.05, 8.11, 34.75], [-2.4, 3.73, 35.16], [3.23, 5.69, 35.25], [0.43, 6.17, 35.01], [-1.84, 9.5, 36.14]], "relaxed_positions_A": [[-3.96, 6.76, 7.72], [-1.98, 8.12, 8.41], [-3.96, 9.6, 8.1], [-3.96, 11.17, 8.99], [-1.98, 5.67, 9.37], [-3.96, 7.46, 10.4], [-3.96, 10.32, 10.95], [-3.95, 8.59, 11.86], [-1.98, 5.73, 12.01], [-1.98, 8.71, 12.09], [-3.96, 7.14, 13.2], [-3.96, 9.99, 13.61], [-1.98, 5.86, 14.71], [-1.98, 8.59, 14.78], [-3.96, 5.72, 14.96], [-3.96, 7.45, 15.88], [-3.96, 10.27, 16.38], [-1.98, 8.6, 17.43], [-3.96, 8.4, 17.74], [-3.96, 6.89, 18.75], [-5.94, 5.35, 18.9], [-3.96, 3.9, 19.15], [-1.98, 6.76, 20.99], [-3.96, 8.21, 21.24], [-1.98, 9.75, 21.39], [-5.94, 5.55, 22.4], [-3.96, 5.74, 22.71], [-1.98, 7.41, 23.76], [-5.94, 4.6, 24.26], [-1.98, 8.58, 25.18], [0.0, 5.73, 25.36], [-3.96, 8.71, 25.43], [-1.98, 7.14, 26.52], [-1.98, 9.99, 26.94], [0.0, 5.84, 28.07], [-3.98, 8.6, 28.12], [-1.98, 5.75, 28.27], [-1.99, 7.5, 29.14], [-5.91, 4.58, 29.71], [0.05, 8.55, 30.72], [-1.94, 8.38, 31.07], [-1.94, 6.77, 31.85], [-3.96, 10.9, 32.1], [-1.88, 9.63, 32.39], [0.0, 1.04, 7.72], [-5.94, 8.12, 8.41], [0.0, 3.89, 8.1], [0.0, 5.46, 8.99], [-5.94, 5.67, 9.37], [0.0, 1.75, 10.4], [0.0, 4.61, 10.95], [0.01, 2.88, 11.86], [-5.94, 5.73, 12.01], [1.98, 2.99, 12.09], [0.0, 1.42, 13.2], [0.0, 4.28, 13.61], [-5.94, 5.86, 14.71], [1.98, 2.87, 14.78], [0.0, 0.01, 14.96], [0.0, 1.74, 15.88], [0.0, 4.56, 16.38], [1.98, 2.88, 17.43], [0.0, 2.69, 17.74], [0.0, 1.18, 18.75], [1.98, 5.35, 18.9], [-3.96, 9.61, 19.15], [-5.94, 6.76, 20.99], [0.0, 2.5, 21.24], [1.98, 4.04, 21.39], [1.98, 5.55, 22.4], [0.0, 0.03, 22.71], [-5.94, 7.41, 23.76], [1.98, 4.6, 24.26], [1.98, 2.86, 25.18], [-3.96, 5.73, 25.36], [0.0, 3.0, 25.43], [-5.94, 7.14, 26.52], [1.98, 4.28, 26.94], [-3.97, 5.86, 28.03], [0.01, 2.88, 28.1], [-5.94, 5.72, 28.26], [-5.95, 7.45, 29.22], [2.0, 4.59, 29.73], [-3.99, 8.55, 30.82], [-5.96, 8.35, 31.1], [-6.02, 6.84, 32.13], [0.03, 5.37, 31.74], [1.89, 3.85, 32.5], [0.0, 6.76, 7.72], [-1.98, 2.41, 8.41], [-3.96, 3.89, 8.1], [-3.96, 5.46, 8.99], [1.98, 5.67, 9.37], [0.0, 7.46, 10.4], [-3.96, 4.61, 10.95], [-3.95, 2.88, 11.86], [1.99, 5.73, 12.01], [-1.98, 2.99, 12.09], [0.0, 7.14, 13.2], [-3.96, 4.28, 13.61], [1.98, 5.86, 14.71], [-1.98, 2.87, 14.78], [0.0, 5.72, 14.96], [0.0, 7.45, 15.88], [-3.96, 4.56, 16.38], [-1.98, 2.88, 17.43], [0.0, 8.4, 17.74], [0.0, 6.89, 18.75], [-1.98, 5.35, 18.9], [0.0, 3.9, 19.15], [1.98, 6.76, 20.99], [0.0, 8.21, 21.24], [-1.98, 4.04, 21.39], [-1.98, 5.55, 22.4], [0.0, 5.74, 22.71], [-1.98, 1.7, 23.76], [-1.98, 4.6, 24.26], [-1.98, 2.86, 25.18], [0.0, 0.02, 25.36], [-3.96, 3.0, 25.43], [1.98, 7.14, 26.52], [-1.98, 4.28, 26.94], [0.01, 0.13, 28.03], [-3.94, 2.88, 28.1], [1.99, 5.74, 28.29], [-1.96, 1.76, 29.18], [-2.02, 4.62, 29.74], [-0.0, 2.94, 30.72], [-1.95, 2.67, 31.1], [2.08, 6.78, 31.91], [-3.95, 5.37, 31.75], [-2.0, 3.88, 32.53], [-4.33, 5.96, 56.28], [-3.65, 11.03, 55.23], [-3.5, 2.75, 55.26], [1.41, 2.99, 55.51], [-0.59, 4.93, 55.27], [-2.96, 7.61, 54.49], [1.79, 6.32, 52.93], [-1.48, 5.68, 51.93], [-5.43, 8.59, 52.04], [-4.37, 3.44, 52.0], [-6.56, 5.16, 51.94], [-0.87, 2.27, 51.07], [-3.84, 6.64, 49.51], [-7.18, 6.06, 48.59], [-3.21, 3.22, 48.62], [1.88, 3.83, 48.62], [-0.37, 5.44, 48.59], [-2.59, 8.35, 47.69], [-1.6, 1.3, 46.14], [-0.98, 6.43, 45.22], [-4.94, 9.31, 45.24], [-3.81, 4.21, 45.24], [-6.06, 5.81, 45.22], [-0.35, 3.01, 44.32], [-3.32, 7.39, 42.76], [-6.66, 6.8, 41.85], [-2.7, 3.97, 41.87], [2.39, 4.58, 41.87], [0.14, 6.18, 41.84], [-2.07, 9.1, 40.94], [-1.09, 2.04, 39.39], [-0.66, 7.17, 38.39], [-4.34, 10.11, 38.49], [-3.35, 4.92, 38.62], [-5.5, 6.71, 38.42], [0.15, 3.83, 37.65], [-3.02, 7.17, 35.01], [-6.18, 8.14, 34.81], [-2.33, 3.75, 35.26], [3.12, 5.72, 35.29], [0.35, 6.26, 34.98], [-1.85, 9.52, 35.97]], "largest_force_eV_per_A": 0.053}, "notes_on_the_results": {"warnings": ["In r²SCAN's narrower gaps the two crystals' bands overlap, so charge that passes between them may make the offsets too small.", "The joined cell has rearranged, moving an atom of Te in BaTe₂ by 1.8 Å, and another search could end elsewhere."]}, "run_times": ["structure search with the learned potential PET-MAD and D3 (174 atoms): 507 s on 16 vCPUs (AMD EPYC).", "r²SCAN+rVV10 potentials and edges of a bulk crystal in our DFT code, 2 runs (6 to 22 atoms): 8 to 13 s each on 16 vCPUs (AMD EPYC, Intel Xeon).", "HSE06 band edges of a bulk crystal in our DFT code (22 atoms): 18 s on 60 vCPUs (AMD EPYC).", "HSE06 band edges of a bulk crystal in our DFT code (6 atoms): 25 s on 16 vCPUs (AMD EPYC).", "r²SCAN+rVV10 relaxation of a slab in our DFT code, 3 runs (42 to 174 atoms): 53 to 383 s each on 16 vCPUs (AMD EPYC, Intel Xeon).", "r²SCAN+rVV10 single point of a slab in our DFT code, 3 runs (42 to 174 atoms): 47 to 279 s each on 16 vCPUs (AMD EPYC, Intel Xeon)."]}